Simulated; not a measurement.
{"formula": "La7Ni2Te2", "space_group": "Imm2", "property": "plasma frequency and Fermi velocity", "method": {"name": "r²SCAN", "program": "The DFT code and BoltzTraP2 26.3.1", "known_error": "In our tests on 28 metals, its plasma frequencies missed the measured ones by 13% in the median and were mostly too high, most of all in the magnets Fe and FeSn, at 1.7 and 2.6 times the measured."}, "notes": ["BoltzTraP2 interpolated the bands from 282 irreducible k-points. The sums over the Fermi surface are at 300 K, without spin–orbit coupling. The plasma frequency is Drude's, unscreened. All electrons are taken to have one mean free path λ, which isn't calculated. Correlations that make electrons heavier are left out.", "These are the figures of the magnetic order that is given, and can change much with that order.", "The remaining notes are on the crystal's structure and ground state.", "r²SCAN can give a metal moments that are too large, or that the real one lacks, and can choose the wrong order."], "structure": {"cell": {"a": 4.052, "b": 16.582, "c": 10.178}, "sites": [["La", "2a", 0, 0, 0], ["La", "4d", 0, 0.131, 0.4156], ["La", "4d", 0, 0.3143, 0.607], ["La", "4d", 0, 0.3506, 0.2628], ["Ni", "4d", 0, 0.2399, 0.9283], ["Te", "2a", 0, 0, 0.6691], ["Te", "2b", 0, 0.5, 0.7588]], "relaxed_in": "r²SCAN", "starting_structure": "a guess, made by putting other elements into another crystal's structure, and relaxing or resizing it with learned potentials"}, "values": {"plasma_frequency_eV": 1.83, "rms_fermi_velocity_1e5_m_per_s": 2.17, "resistivity_times_mean_free_path_1e-16_ohm_m2": 34.4, "lowest_plasma_frequency_eV": 1.29, "highest_plasma_frequency_eV": 2.49, "resistivity_times_mean_free_path_along_best_axis_1e-16_ohm_m2": 20.2, "resistivity_times_mean_free_path_along_worst_axis_1e-16_ohm_m2": 58.2, "spin_polarisation_of_current_percent": 1}, "ground_state": {"method": "r²SCAN", "program": "dft", "energy_above_hull_meV_per_atom": 59, "magnetic_order": "ferrimagnetic", "kind_of_order_is_decided_in_this_method": false}, "notes_on_the_results": {"notes": ["The plasma frequency is 2.49 eV along a, 1.48 along c and 1.29 along b, with a root mean square of 1.83.", "The resistivity times λ is 20.2 × 10⁻¹⁶ Ω m² along a, 48.4 along c and 58.2 along b, with a harmonic mean of 34.4.", "The mean plasma frequency is 1.29 eV for the spin of the positive moments and 1.30 eV for the spin of the negative moments, which add in squares. In these sums the two spins have 0.43 and 0.42 states per eV and atom, with root-mean-square velocities of 2.14 and 2.20 × 10⁵ m/s. With one relaxation time, the current's spin polarisation is 1%, in favour of the spin of the negative moments."]}, "run_times": {"this_property": ["r²SCAN single point with band energies, 5 runs (11 atoms, 288 k-points, spin-polarised): from 93 s (bands at 44 k-points) to 3.4 min (bands at 320 k-points) on 16 vCPUs (AMD EPYC), summing to 13 min.", "BoltzTraP2, band interpolation and Boltzmann transport, 3 runs (11 atoms): from 4 s (16 bands, 44 irreducible k-points) to 6 s (17 bands, 282 irreducible k-points) on 4 vCPUs (Intel Xeon), summing to 16 s.", "Together these used 3.4 vCPU-hours."]}}